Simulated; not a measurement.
{"material": "R-3m RbLuSe₂(0001) on P-3m1 SbTe(0001)", "family": "junctions of semiconductors and insulators", "design": {"substrate": "SbTe", "film": "RbLuSe2", "fit": 1}, "method": "Our DFT code. r²SCAN+rVV10 with PAW at 480 eV and a dipole correction, on two stoichiometric slabs that meet at one interface, in vacuum. A metal's slab is about 12 Å thick, and another's about 18 to 22 Å, or less in the densest crystals. The learned potential PET-MAD, with D3, thins the strained film, relaxes each slab's far face, and searches the placings of a few stored endings. It moves a magnetic metal, and some other magnets, only as a whole, and those thin as a usual metal does. For up to three pairs of endings, DFT then relaxes up to 6 Å on each side of the interface, with the rest of the film rigid, and the same atoms of each slab alone. The values are those of the pair with the highest work of separation less the cost of its two cuts, which is the potential's less what the bare slabs gain in DFT. Band edges are the unstrained bulk crystals' in HSE06, plus spin–orbit shifts from r²SCAN in VASP where an element is as heavy as Cu (in a magnet, only with Se, Br, Te or I). They are lined up by the atoms' potentials in each slab's middle, and followed to the interface along any field there. Where a metal's carriers enter r²SCAN's own bands, they are read just behind the relaxed atoms. The crystals were relaxed once beforehand in VASP's r²SCAN+rVV10, and PET-MAD ranked their faces.", "check_against_measurements": {"summary": "The valence offsets were compared with published measurements on 103 pairs, whatever face was measured, and the conduction offsets on 40, many of them derived from measured gaps. They were 0.91 and 0.93 eV off (root mean square). Half of the valence offsets were within 0.38 eV, but 19 missed by over 1 eV, and the worst by 3.9 eV. Sorted afterwards, those with a face that is said to be made neutral by a partly filled plane, or with a warning of a field, did no better than predicting no change, and those with a gap of over 6 eV were about 1.2 eV off. The work and the dipole are unchecked. About a fifth of the library was added after this comparison: most of its magnets, ordered alloys and semimetals, every crystal of over 24 atoms, and those with Pr, Nd or a noble gas.", "properties": {"valence offset": {"bar": "missed, with a mean error in a change of 0.92 eV, against a bar of 0.35 and 1.76 for predicting no change", "least_change_taken_as_resolved": "0.95 eV"}, "conduction offset": {"bar": "missed, with a mean error in a change of 0.70 eV, against a bar of 0.35 and 1.42 for predicting no change", "least_change_taken_as_resolved": "0.95 eV"}}}, "known_limit": "Where our DFT code holds a lanthanide's 4f shell in the core, it uses pslibrary's PAW files with an added f projector. That projector was set by agreement with VASP, so a repeat in VASP isn't wholly independent.", "no_result": "The band edges of bulk SbTe couldn't be calculated, so no DFT was run on the interface. The electrons did not reach self-consistency.", "run_times": ["structure search with the learned potential PET-MAD and D3 (48 atoms): 111 s on 16 vCPUs (AMD EPYC).", "r²SCAN+rVV10 potentials and edges of a bulk crystal in our DFT code (12 atoms): 6 s on 16 vCPUs (AMD EPYC).", "HSE06 band edges of a bulk crystal in our DFT code (12 atoms): 38 s on 16 vCPUs (AMD EPYC).", "r²SCAN+rVV10 potentials and edges of a bulk crystal in our DFT code (4 atoms): 6 s on 16 vCPUs (AMD EPYC).", "HSE06 band edges of a bulk crystal in our DFT code (4 atoms): 39 s on 16 vCPUs (AMD EPYC)."]}